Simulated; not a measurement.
{"material": "amorphous Si₆₂Y₁₅Mg₁₄Al₉ oxynitride with 35% N", "family": "silicate, aluminate and oxynitride glasses", "design": {"Al": 9, "Mg": 14, "Sr": 0, "La": 0, "Y": 15, "Sc": 0, "Ta": 0, "Ti": 0, "nitrogen": 35}, "nominal_atomic_percent": {"Si": 24.99, "Y": 6.05, "Mg": 5.64, "Al": 3.63, "O": 38.8, "N": 20.89}, "method": "One small cell of this glass, which a learned potential quenched from the melt. r²SCAN in the DFT code relaxed the atoms without spin, in a cell whose volume the potential had set, and HSE06 was run on the result. A gap lies between a cell's highest filled and lowest empty levels at Γ, so tail and defect states count. The formation energy is from the elements' crystals and O₂ and N₂ molecules, with no correction. The quench is many orders of magnitude faster than any real melt's, and the glass has no hydrogen or pores, so a deposited film may be denser or lighter. This composition may crystallise, unmix or lose nitrogen when it is really melted.", "check_against_measurements": "None of these values has been checked against measurements.", "atoms_in_the_cell": {"Al": 3, "Mg": 5, "N": 17, "O": 32, "Si": 21, "Y": 4}, "shows_crystalline_order": false, "formation_energy_ev_per_atom": -2.351, "r2scan_gap_ev": 3.542, "hse06_gap_ev": 4.454, "relaxation": {"converged": true, "steps": 7, "energy_change_ev": -0.103, "largest_force_left_ev_per_angstrom": 0.051}, "structure_from_the_learned_potential": {"cubic_cell_side_angstrom": 10.065, "positions_angstrom": {"Al": [[8.209, 1.333, 1.136], [7.156, 4.142, 7.296], [5.764, 7.935, 4.989]], "Mg": [[6.496, 7.115, 8.34], [4.34, 7.954, 1.933], [4.312, 0.701, 4.87], [8.94, 9.421, 8.503], [0.61, 1.034, 5.461]], "N": [[1.253, 9.381, 0.271], [7.845, 2.527, 7.72], [2.835, 4.411, 9.957], [8.666, 2.919, 2.244], [2.469, 7.325, 9.352], [4.2, 9.343, 0.4], [0.611, 1.509, 7.423], [3.35, 2.316, 8.111], [0.81, 5.051, 2.094], [7.712, 9.987, 6.955], [5.851, 4.29, 2.423], [6.782, 0.119, 1.19], [8.213, 5.522, 3.192], [5.581, 1.741, 6.218], [8.444, 1.369, 4.439], [9.283, 1.203, 9.703], [4.558, 2.193, 0.689]], "O": [[3.086, 6.159, 4.593], [7.823, 5.499, 8.228], [2.367, 8.062, 2.788], [0.914, 2.209, 3.91], [4.132, 8.677, 4.559], [2.704, 9.756, 8.121], [9.588, 9.356, 5.245], [6.866, 9.185, 4.532], [9.841, 3.806, 8.78], [3.441, 6.152, 1.42], [1.808, 2.008, 0.342], [9.986, 4.54, 5.002], [8.784, 8.286, 1.742], [1.888, 5.923, 7.179], [5.646, 7.268, 6.58], [8.486, 5.06, 0.661], [0.27, 8.072, 7.522], [0.096, 6.331, 9.314], [6.339, 7.218, 1.587], [4.865, 6.197, 8.969], [7.612, 8.238, 9.47], [3.627, 3.727, 5.789], [5.874, 0.85, 8.804], [1.58, 8.051, 5.316], [9.046, 6.88, 5.538], [2.614, 0.97, 5.839], [3.14, 3.719, 2.519], [9.899, 0.762, 2.031], [5.779, 6.586, 3.91], [7.426, 4.649, 5.609], [4.933, 1.978, 3.415], [5.408, 4.098, 7.482]], "Si": [[2.76, 9.068, 9.604], [6.521, 5.832, 2.694], [2.276, 1.124, 7.44], [9.554, 1.873, 3.257], [2.374, 4.778, 1.514], [8.683, 5.436, 4.848], [9.053, 5.13, 9.235], [1.233, 6.886, 8.257], [9.442, 2.26, 8.312], [9.172, 4.576, 2.071], [0.672, 0.839, 0.531], [4.468, 2.853, 6.899], [8.023, 10.012, 5.299], [4.698, 3.071, 2.201], [3.189, 2.712, 9.769], [2.779, 7.719, 4.297], [7.372, 8.492, 1.018], [5.322, 0.581, 0.273], [3.535, 6.014, 9.793], [6.732, 1.21, 7.445], [0.09, 7.986, 5.873]], "Y": [[4.043, 5.804, 6.664], [1.926, 4.149, 4.473], [6.795, 2.931, 4.199], [0.654, 7.547, 1.442]]}}, "structure_relaxed_by_dft": {"cubic_cell_side_angstrom": 10.065, "positions_angstrom": {"Al": [[8.208, 1.333, 1.13], [7.161, 4.149, 7.31], [5.792, 7.93, 5.016]], "Mg": [[6.465, 7.121, 8.377], [4.273, 8.01, 1.934], [4.329, 0.722, 4.844], [8.902, 9.401, 8.525], [0.622, 1.036, 5.458]], "N": [[1.236, 9.367, 0.225], [7.84, 2.528, 7.711], [2.829, 4.411, 9.967], [8.665, 2.904, 2.265], [2.484, 7.333, 9.293], [4.189, 9.356, 0.377], [0.62, 1.522, 7.41], [3.364, 2.325, 8.087], [0.796, 5.055, 2.114], [7.707, 9.977, 6.956], [5.842, 4.315, 2.399], [6.764, 0.138, 1.2], [8.193, 5.501, 3.199], [5.596, 1.754, 6.203], [8.488, 1.355, 4.453], [9.27, 1.209, 9.688], [4.55, 2.201, 0.671]], "O": [[3.092, 6.172, 4.609], [7.824, 5.501, 8.253], [2.343, 8.104, 2.822], [0.954, 2.176, 3.88], [4.169, 8.67, 4.522], [2.727, 9.781, 8.097], [9.608, 9.344, 5.257], [6.893, 9.17, 4.526], [9.855, 3.801, 8.78], [3.351, 6.196, 1.414], [1.824, 1.975, 0.303], [9.977, 4.488, 4.961], [8.762, 8.292, 1.774], [1.835, 5.868, 7.179], [5.615, 7.291, 6.616], [8.485, 5.034, 0.669], [0.251, 8.046, 7.533], [0.096, 6.323, 9.343], [6.304, 7.258, 1.643], [4.859, 6.184, 9.014], [7.569, 8.24, 9.513], [3.643, 3.724, 5.776], [5.889, 0.85, 8.802], [1.624, 8.078, 5.369], [9.095, 6.856, 5.514], [2.621, 0.959, 5.817], [3.144, 3.732, 2.511], [9.898, 0.746, 2.004], [5.819, 6.536, 3.995], [7.449, 4.659, 5.628], [4.966, 2.004, 3.386], [5.405, 4.117, 7.484]], "Si": [[2.761, 9.067, 9.561], [6.508, 5.847, 2.713], [2.28, 1.14, 7.413], [9.579, 1.844, 3.254], [2.346, 4.777, 1.522], [8.698, 5.412, 4.847], [9.059, 5.116, 9.242], [1.22, 6.853, 8.254], [9.437, 2.261, 8.294], [9.165, 4.563, 2.081], [0.666, 0.834, 0.497], [4.493, 2.864, 6.889], [8.044, 9.997, 5.305], [4.702, 3.088, 2.174], [3.19, 2.719, 9.741], [2.796, 7.732, 4.315], [7.346, 8.51, 1.052], [5.316, 0.587, 0.258], [3.514, 6.012, 9.805], [6.733, 1.205, 7.433], [0.118, 7.979, 5.886]], "Y": [[4.031, 5.798, 6.683], [1.923, 4.134, 4.473], [6.833, 2.951, 4.16], [0.638, 7.584, 1.451]]}}, "run_times": ["a learned potential's quench at 7 K/ps in LAMMPS, 4 melts to a run, 4 runs (397 to 402 atoms): 3,800 to 3,827 s each on 4 vCPUs (AMD EPYC).", "a learned potential's quench of 6 small cells in LAMMPS (77 atoms): 382 s on 4 vCPUs (AMD EPYC).", "r²SCAN relaxation, 6 runs (77 to 82 atoms): 23 to 60 s each on 16 vCPUs (Intel Xeon).", "r²SCAN single point, 6 runs (77 to 82 atoms): 8 to 14 s each on 16 vCPUs (Intel Xeon).", "HSE06 single point, 6 runs (77 to 82 atoms): 20 to 37 s each on 16 vCPUs (Intel Xeon)."]}